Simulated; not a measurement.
{"material": "Pm-3m TbZn(100) on P4₂/nmc HfO₂(001)", "family": "metals on semiconductors and insulators", "design": {"substrate": "HfO2 P4_2/nmc", "film": "TbZn", "fit": 1}, "method": "One abrupt interface between two stoichiometric slabs in vacuum, at 0 K, with the film strained to the substrate. Indices are on the axes of each space group's standard setting. Each crystal was relaxed beforehand in r²SCAN+rVV10 in VASP. The learned potential PET-MAD ranked its faces and endings, and with D3 chose the arrangement, and but for magnetic metals and some other magnets set the film's thinning and inner displacements and each slab's far face, which DFT holds as they are. r²SCAN+rVV10 in our DFT code (PAW, 480 eV, dipole correction) relaxed up to 6 Å on each side of the interface, and the same atoms of each slab alone, for up to three pairs of endings. The values are those of the pair with the highest work of separation less the cost of its two cuts, which is the potential's less what the bare slabs gain in DFT. Band edges are those of the unstrained bulk crystals in HSE06, plus any spin–orbit shift from r²SCAN in VASP, lined up by the atoms' potentials in each slab's middle, and followed to the interface along any field there.", "check_against_measurements": {"summary": "The barriers were compared with published measurements on 249 pairs, whatever face was measured and with a pair's two barriers related by its measured gap, and were 0.45 eV off for electrons and 0.53 for holes (root mean square), with the largest misses on wide gaps. Their differences between two substrates under one metal beat predicting none, though for electrons only narrowly without the gaps of over 5 eV, but those between two metals on one substrate didn't: they were 0.44 eV off against 0.38, though 70% of those measured at 0.2 eV or more had the right sign. The works were compared with those of 62 pairs, mostly from liquid drops on ceramics or glass and then raised by 28% (the median by which the solid metals' calculated surface energies exceed their liquids' measured surface tensions), and were 0.76 J/m² too high on average, most of all on nitrides, SiC and diamond, and their differences were worse than predicting none (1.04 against 0.54 J/m²). The dipole is unchecked. Where two metals' barriers were calculated to differ by 0.65 eV or more, the measured difference was typically a third of that, so a ranking of metals is the calculation's, and may not hold in real contacts. The 25 electron barriers that were calculated at 0.6 eV or less, with 1.5 eV or more for holes, were 0.5 eV too low on average. About a fifth of the library was added after this comparison: most of its magnets, ordered alloys and semimetals, every crystal of over 24 atoms, and those with Pr, Nd or a noble gas. Eleven electron barriers with those metals, seven of them Cr's, were then 0.77 eV off, or 0.43 without Cr on BN, which was 2.2 eV too low. Three more were stopped unfinished.", "properties": {"electron barrier": {"bar": "missed, with an error in a change of substrate of 0.63 eV, against a bar of 0.40 and 1.31 for predicting no change", "least_change_taken_as_resolved": "0.65 eV"}, "hole barrier": {"bar": "missed, with an error in a change of substrate of 0.80 eV, against a bar of 0.40 and 1.71 for predicting no change", "least_change_taken_as_resolved": "0.8 eV"}}, "failed": {"a barrier's change between two metals on one substrate": "an error of 0.44 eV, against a bar of 0.40 and 0.38 for predicting no change", "work of separation": "an error in a change of 1.04 J/m², against a bar of 0.45 and 0.54 for predicting no change"}}, "known_limit": "Against measurements of liquid metals on crystals with a gap, this method's works of separation did worse than predicting no change. They are those of ideal, clean faces, and can be many times the measured ones, above all on diamond, SiC and nitrides. Where our DFT code holds a lanthanide's 4f shell in the core, it uses pslibrary's PAW files with an added f projector. That projector was set by agreement with VASP, so a repeat in VASP isn't wholly independent.", "warnings": ["The 4f electrons of Tb are held in the core, as for a trivalent atom, by pslibrary's PAW files with an added f projector that was set by agreement with VASP.", "Nothing tests how far the two crystals would react in time, or whether this interface could be grown. Other faces, endings or oxygen contents can give very different values."], "substrate": {"formula": "HfO2", "space_group": "P4_2/nmc", "lattice_lengths_A": [3.564, 3.564, 5.152], "face": "(001)", "cells_in_the_ending": 1, "outer_planes_before_relaxing": "O, Hf at 1.0 Å, O at 2.1 Å, O at 2.6 Å", "on_the_relaxed_bare_face": "each element's outermost atom lies at a depth of 0.0 Å for O and 0.9 Å for Hf", "hse06_gap_eV": 6.3, "r2scan_rvv10_gap_without_spin_orbit_coupling_eV": 5.16, "spin_orbit_coupling_included": true, "bare_ionisation_energy_eV": 9.08, "bare_electron_affinity_eV": 2.77}, "film": {"formula": "TbZn", "space_group": "Pm-3m", "lattice_lengths_A": [3.546, 3.546, 3.546], "face": "(100)", "cells_in_the_ending": 1, "outer_planes_before_relaxing": "Tb, Zn at 1.8 Å", "on_the_relaxed_bare_face": "each element's outermost atom lies at a depth of 0.0 Å for Tb and 1.6 Å for Zn", "note": "The lattice lengths are the unstrained crystal's, and the bare levels the strained film's.", "bare_work_function_eV": 3.13}, "fit": "1 cell of TbZn(100) on 1 of HfO₂(001), with [001] along [100], in 12.7 Å² and 29 atoms; the film is strained by +0.5% and +0.5% in the plane and −0.4% along its normal", "values": {"electron_barrier_eV": 1.44, "hole_barrier_eV": 4.86, "work_of_separation_J_per_m2": 2.75, "shortest_distance_across_A": 2.33, "interface_dipole_eV": -1.09}, "standard_errors": {}, "definitions": {"electron_barrier_eV": "The substrate's conduction edge less the Fermi level.", "hole_barrier_eV": "The Fermi level less the substrate's valence edge.", "work_of_separation_J_per_m2": "The energy to part the interface into two relaxed slabs, with the film still strained.", "shortest_distance_across_A": "The shortest distance between an atom of the substrate and one of the film.", "interface_dipole_eV": "How far joining raises the film's levels against the substrate's, from where a common vacuum level puts them."}, "search": ["the learned potential PET-MAD, with D3's dispersion, relaxed 32 placings of 2 pairs of endings, and has a work of separation of 2.75 J/m² for this one", "HfO₂ ends, before relaxing and in one cell of its face, in O, Hf at 1.0 Å, O at 2.1 Å, O at 2.6 Å", "TbZn ends, before relaxing and in one cell of its face, in Tb, Zn at 1.8 Å", "the potential has no spin, and was given Y in place of Tb"], "other_endings": [], "bonding": "shortest distance across 2.33 Å (Tb–O, the film's atom first); contacts within 1.17 times their covalent radii and 0.7 Å of both atoms' shortest: Tb–O 15.7 per nm² at 2.33 Å", "structure": {"cell_A": [[3.564, 0.0, 0.0], [0.0, 3.564, 0.0], [0.0, 0.0, 44.8]], "symbols": "O Hf O O Hf O O Hf O O Hf O O Hf O O Hf O O Hf O Zn Tb Zn Tb Zn Tb Zn Tb", "substrate_atoms": 21, "positions_from_the_learned_potential_A": [[1.76, 0.01, 6.73], [1.76, 1.79, 7.68], [3.54, 1.79, 8.61], [1.76, 0.01, 9.34], [3.54, 0.0, 10.31], [3.56, 1.78, 11.31], [1.78, 0.0, 11.91], [1.78, 1.78, 12.92], [0.0, 1.78, 13.96], [1.78, 0.0, 14.46], [0.0, 0.0, 15.5], [0.0, 1.78, 16.54], [1.78, 0.0, 17.04], [1.78, 1.78, 18.08], [3.56, 1.73, 19.16], [1.79, 3.51, 19.66], [3.56, 3.55, 20.64], [0.17, 1.76, 21.72], [1.99, 3.54, 22.3], [1.86, 1.76, 23.22], [0.1, 1.76, 24.33], [1.87, 1.76, 38.07], [0.08, 3.54, 36.48], [1.87, 1.77, 34.69], [0.08, 3.55, 32.93], [1.86, 1.76, 31.17], [0.08, 3.55, 29.41], [1.87, 1.77, 27.68], [0.09, 3.54, 25.82]], "relaxed_positions_A": [[1.76, 0.01, 6.73], [1.76, 1.79, 7.68], [3.54, 1.79, 8.61], [1.76, 0.01, 9.34], [3.54, 0.0, 10.31], [3.56, 1.78, 11.31], [1.78, 0.0, 11.91], [1.78, 1.78, 12.92], [0.0, 1.78, 13.96], [1.78, 0.0, 14.46], [0.0, 0.0, 15.5], [0.0, 1.78, 16.54], [1.78, 0.0, 17.04], [1.78, 1.78, 18.08], [3.56, 1.78, 19.1], [1.79, 3.56, 19.65], [3.56, 3.54, 20.67], [0.09, 1.76, 21.68], [1.89, 3.54, 22.28], [1.86, 1.76, 23.25], [0.08, 1.76, 24.27], [1.86, 1.76, 37.95], [0.08, 3.54, 36.36], [1.86, 1.76, 34.58], [0.08, 3.54, 32.82], [1.86, 1.76, 31.05], [0.08, 3.54, 29.34], [1.86, 1.76, 27.64], [0.08, 3.54, 25.77]], "largest_force_eV_per_A": 0.029}, "run_times": ["structure search with the learned potential PET-MAD and D3 (29 atoms): 95 s on 16 vCPUs (AMD EPYC).", "r²SCAN+rVV10 potentials and edges of a bulk crystal in our DFT code (6 atoms): 4 s on 16 vCPUs (AMD EPYC).", "HSE06 band edges of a bulk crystal in our DFT code (6 atoms): 7 s on 16 vCPUs (AMD EPYC).", "r²SCAN+rVV10 relaxation of a slab in our DFT code, 3 runs (8 to 29 atoms): 22 to 100 s each on 16 vCPUs (AMD EPYC).", "r²SCAN+rVV10 single point of a slab in our DFT code, 3 runs (8 to 29 atoms): 9 to 86 s each on 16 vCPUs (AMD EPYC)."]}